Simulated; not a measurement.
{"property": "segregation of a dopant, solute or vacancy to a planar fault", "host": "ZnTe", "host_structure": "zinc-blende", "fault": "intrinsic stacking fault on (1 1 1)", "guest": "Se on a site of Te, neutral", "series": ["Guests on sites of Te at the intrinsic stacking fault on (1 1 1) in zinc-blende ZnTe"], "definition": "A segregation energy is that of the cell with the guest at a site, less that with it at the reference, 13.7 Å from the fault's middle. A negative one means that the fault binds the guest. The record is for this charge alone, which needn't be the stable one.", "method": "r²SCAN, with plane waves and PAW, in a fixed periodic cell of 192 sites, in which the faults lie 28 Å apart and the guest 15.0 Å from its images. The learned potential PET-MAD, which knows no charge, relaxed 20 starts, with the guest or its neighbours pushed off each site. r²SCAN relaxed every atom, from each ideal site, shaken and without symmetry. The plane waves faded out smoothly about a cutoff of 450 eV, with Gaussian smearing of 0.01 eV, and energies are taken to zero width. The k-mesh was 2×2×1, shifted off Γ. The DFT code's search for lower electronic states ran on each final structure, and included magnetic ones. HSE06 and PBEsol repeated the main sites as single points on r²SCAN's structures, at 300 and 300 eV. The structures were scaled by 0.992 for PBEsol, which brings the pure host to that functional's own volume. There is no spin–orbit coupling, and no vibration or temperature. Neighbours are listed out to 3.23 Å, or to 1.22 times the nearest one's distance if that is more.", "known_errors": "No segregation energy has been checked against a measurement. Wider or longer cells moved ten guests' energies by 0.003 eV (3%) on average, and at most by 0.019. A search with about three times the starts, and harder shakes, changed one of 32 cases drawn at random by over 0.01 eV: an interstitial H, by 0.08. None of those guests had a lone pair.", "segregation_energy_on_the_site_nearest_the_fault's_middle_eV": {"r2SCAN": 0.012, "HSE06": 0.009, "PBEsol": 0.011}, "agreement": "A method is within 0.01 of zero, so the sign is unsure. They span 0.003, or 28% of their mean size.", "lowest_site_near_the_fault": {"height_ang": -3.99, "segregation_energy_eV": {"r2SCAN": 0.004, "HSE06": 0.004, "PBEsol": 0.005}}, "sites": [{"height_ang": -0.45, "segregation_energy_eV": {"r2SCAN": 0.012, "HSE06": 0.009, "PBEsol": 0.011}, "r2SCAN": {"without_the_guest": {"stacking": "hexagonal", "neighbours_ang": "3 Zn at 2.651, 1 Zn at 2.656", "bader_charge_e": -0.61}, "neighbours_ang": "3 Zn at 2.509, 1 Zn at 2.514", "move_off_the_site_ang": 0.01, "bader_charge_e": -0.84, "gap_on_a_mesh_that_misses_the_band_edges_eV": 2.42}}, {"height_ang": 3.1, "segregation_energy_eV": {"r2SCAN": 0.008, "HSE06": 0.006, "PBEsol": 0.007}, "r2SCAN": {"without_the_guest": {"stacking": "hexagonal", "neighbours_ang": "3 Zn at 2.649, 1 Zn at 2.655", "bader_charge_e": -0.61}, "neighbours_ang": "3 Zn at 2.508, 1 Zn at 2.513", "move_off_the_site_ang": 0.0, "bader_charge_e": -0.84, "gap_on_a_mesh_that_misses_the_band_edges_eV": 2.4}}, {"height_ang": -3.99, "segregation_energy_eV": {"r2SCAN": 0.004, "HSE06": 0.004, "PBEsol": 0.005}, "r2SCAN": {"without_the_guest": {"stacking": "cubic", "neighbours_ang": "4 Zn at 2.648", "bader_charge_e": -0.61}, "neighbours_ang": "1 Zn at 2.504, 3 Zn at 2.509", "move_off_the_site_ang": 0.0, "bader_charge_e": -0.84, "gap_on_a_mesh_that_misses_the_band_edges_eV": 2.39}}, {"height_ang": -11.05, "segregation_energy_eV": {"r2SCAN": 0.0}, "r2SCAN": {"without_the_guest": {"stacking": "cubic", "neighbours_ang": "4 Zn at 2.648", "bader_charge_e": -0.61}, "neighbours_ang": "4 Zn at 2.506", "move_off_the_site_ang": 0.0, "bader_charge_e": -0.83, "gap_on_a_mesh_that_misses_the_band_edges_eV": 2.38}}, {"height_ang": 13.69, "role": "the reference", "stands_at_eV": 0.0, "r2SCAN": {"without_the_guest": {"stacking": "cubic", "neighbours_ang": "4 Zn at 2.648", "bader_charge_e": -0.61}, "neighbours_ang": "4 Zn at 2.506", "move_off_the_site_ang": 0.0, "bader_charge_e": -0.83, "gap_on_a_mesh_that_misses_the_band_edges_eV": 2.38}}], "change_in_the_fault's_energy_for_each_percent_of_those_sites_mJ_per_m2": {"about": "It's an estimate for dilute guests spread at random, with no segregation. One part sums the energies on the 3 atomic planes of Te nearest the fault, and is uncertain by about 0.1, from the reference alone. The other is from the clean fault's energies in the DFT code under biaxial strains of ±2%, as each per cent changes the lattice by −0.073%, taken as alike along all axes.", "r2SCAN": 0.0, "its_parts": {"from_the_sites": 0.2, "from_the_lattice": -0.3}}, "relaxation_volume_at_the_reference_from_the_cell's_pressure_r2SCAN_ang3": -12.5, "clean_fault_r2SCAN": {"energy_mJ_per_m2": 22.3, "expansion_along_the_normal_ang": 0.034, "volume_for_each_site_ang3": 28.61}, "perfect_crystal_r2SCAN": {"space_group": "F-43m (216)", "unstrained_cell_to_which_the_indices_refer": {"a_ang": 6.114, "b_ang": 6.114, "c_ang": 6.114, "alpha": 90.0, "beta": 90.0, "gamma": 90.0}, "bulk_modulus_at_fixed_shape_and_sites_GPa": 50, "unstrained_gap_eV": 1.8}, "structures_r2SCAN": {"about": "The atoms are those nearest the guest, in Å from it, with z along the fault's normal.", "cell_ang": [[12.97, -7.488, 0.0], [0.0, 14.977, 0.0], [0.0, 0.0, 28.275]], "at_a_height_of_-0.45_ang": ["Se 0.000 0.000 0.000", "Zn 2.048 1.182 0.840", "Zn 0.000 -2.365 0.839", "Zn -2.048 1.182 0.839", "Zn 0.000 0.000 -2.514", "Te 2.140 3.711 -0.005", "Te 4.284 -0.003 -0.005", "Te -2.144 -3.709 -0.005", "Te 2.145 -3.708 -0.005", "Te -4.284 -0.003 -0.005", "Te -2.140 3.711 -0.005", "Te 0.001 -2.473 3.507", "Te -2.141 1.236 3.507", "Te 2.142 1.236 3.508", "Te 2.141 1.236 -3.510", "Te 0.000 -2.472 -3.510", "Te -2.140 1.236 -3.510", "Zn 0.001 0.000 4.446"], "at_the_reference": ["Se 0.000 0.000 0.000", "Zn 0.000 0.000 -2.505", "Zn -2.048 -1.182 0.833", "Zn 0.000 2.365 0.833", "Zn 2.048 -1.182 0.833", "Te -2.141 -1.236 3.492", "Te 0.000 2.472 3.492", "Te 2.141 -1.236 3.492", "Te 2.140 1.236 -3.494", "Te 0.000 -2.471 -3.494", "Te -2.140 1.236 -3.494", "Te 2.143 3.711 0.000", "Te 4.285 0.001 0.000", "Te -2.142 -3.711 0.000", "Te 2.142 -3.711 0.000", "Te -4.285 0.001 0.000", "Te -2.143 3.710 0.000"]}, "run_times": ["r²SCAN relaxation of the perfect crystal, in the DFT code (2 atoms): 9 s on 8 vCPUs (AMD EPYC).", "r²SCAN relaxation of a fault, with single points of it and of the perfect crystal, in the DFT code (16 atoms): 59 s on 16 vCPUs (AMD EPYC).", "a search of a guest's sites and forms on the learned potential PET-MAD (192 atoms): 64 s on 16 vCPUs (Intel Xeon).", "r²SCAN runs of the wide cell without a guest, in the DFT code, 2 runs (192 atoms): 51 to 347 s each on 16 vCPUs (Intel Xeon).", "r²SCAN relaxation and single point of a guest at one site, in the DFT code, 5 runs (192 atoms): 289 to 862 s each on 32 vCPUs (AMD EPYC, Intel Xeon).", "HSE06 single points on r²SCAN's structures, in the DFT code (192 atoms): 120 s on one H100.", "PBEsol search for the perfect crystal's volume, in the DFT code (2 atoms): 5 s on 8 vCPUs (AMD EPYC).", "PBEsol single points on r²SCAN's structures, in the DFT code, 4 runs (192 atoms): 236 to 304 s each on 16 vCPUs (AMD EPYC 9755, Intel Xeon 6975P-C)."]}